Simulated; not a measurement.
{"formula": "Li2RaSe2", "space_group": "I4/mmm", "property": "effective masses", "method": {"name": "r²SCAN without spin–orbit coupling or phonons, as the bare bands' conductivity masses, averaged over each edge's carriers at 300 K", "program": "The DFT code and BoltzTraP2 26.3.1", "known_error": "In our tests against HSE06 with spin–orbit coupling, r²SCAN's mean masses were 8% off for the electrons of 12 semiconductors and 13% off for the holes of nine, which were mostly too light."}, "notes": ["A carrier's mass is the harmonic mean over directions.", "The distance to the next band is the least at one k-point, among the states within 0.1 eV of the edge.", "Spin–orbit coupling on its heavy atoms can change the masses markedly.", "The remaining notes are on the crystal's structure and ground state.", "Nearly all the compounds of Ra from which the hull is built are copies of like elements' compounds, so a missing competing phase is likelier than usual.", "The gap in r²SCAN is typically 20 to 30% too narrow, by our tests."], "structure": {"cell": {"a": 4.206, "c": 13.656}, "sites": [["Li", "4d", 0, 0.5, 0.25], ["Ra", "2a", 0, 0, 0], ["Se", "4e", 0, 0, 0.3594]], "relaxed_in": "r²SCAN", "starting_structure": "a guess, made by putting other elements into another crystal's structure, with its cell estimated from like compounds, by learned potentials and a fit to DFT's volumes"}, "values": {"electron_mass_mₑ": 0.56, "electron_masses_by_direction_mₑ": {"in the ab plane": 0.38, "along c": 43}, "electron_density_of_states_mass_mₑ": 1.2, "effective_density_of_conduction_states_at_300_K_per_cm3": 3.4e+19, "conduction_bottom_at": "Γ", "distance_to_the_next_conduction_band_eV": 0.32, "hole_mass_mₑ": 0.86, "hole_masses_by_direction_mₑ": {"in the ab plane": 2.2, "along c": 0.39}, "hole_density_of_states_mass_mₑ": 1.1, "effective_density_of_valence_states_at_300_K_per_cm3": 3e+19, "valence_top_at": "Γ", "distance_to_the_next_valence_band_eV": 0.22}, "ground_state": {"method": "r²SCAN", "program": "dft", "energy_above_hull_meV_per_atom": 10, "magnetic_order": "none"}, "run_times": {"this_property": ["r²SCAN single point with band energies, 6 runs (5 atoms, 72 k-points): from 4 s (bands at 48 k-points) to 19 s (bands at 225 k-points) on 4 vCPUs, summing to 66 s.", "BoltzTraP2, band interpolation and Boltzmann transport (5 atoms, 5 bands, 538 irreducible k-points): 20 s on 4 vCPUs (Intel Xeon).", "Together these used 5.7 vCPU-minutes."]}}